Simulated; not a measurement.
{"material": "Fm-3m Co₂FeAl(110) on I4₁/amd CaCrO₄(101)", "family": "metals on semiconductors and insulators", "design": {"substrate": "CaCrO4", "film": "Co2FeAl", "fit": 1}, "method": "One abrupt interface between two stoichiometric slabs in vacuum, at 0 K, with the film strained to the substrate. Each crystal was relaxed beforehand in r²SCAN+rVV10 in VASP. The learned potential PET-MAD ranked its faces and endings, and with D3 chose the arrangement, and but for a ferromagnet set the film's thinning and inner displacements and each slab's far face, which DFT holds as they are. r²SCAN+rVV10 in our DFT code (PAW, 480 eV, dipole correction) relaxed up to 6 Å on each side of the interface, and the same atoms of each slab alone, for up to three pairs of endings. The values are those of the pair with the highest work of separation less what its two cuts cost in the potential. Band edges are those of the unstrained bulk crystals in HSE06, plus any spin–orbit shift from r²SCAN in VASP, lined up by the atoms' potentials in each slab's middle, and followed to the interface along any field there.", "check_against_measurements": {"summary": "The barriers were compared with published measurements on 249 pairs, whatever face was measured and with a pair's two barriers related by its measured gap, and were 0.45 eV off for electrons and 0.53 for holes (root mean square), with the largest misses on wide gaps. Their differences between two substrates under one metal beat predicting none, though for electrons only narrowly without the gaps of over 5 eV, but those between two metals on one substrate didn't: they were 0.44 eV off against 0.38, though 70% of those measured at 0.2 eV or more had the right sign. The works were compared with those of 62 pairs, mostly from liquid drops on ceramics or glass and then raised by 28% (the median by which the solid metals' calculated surface energies exceed their liquids' measured surface tensions), and were 0.76 J/m² too high on average, most of all on nitrides, SiC and diamond, and their differences were worse than predicting none (1.04 against 0.54 J/m²). The dipole is unchecked. Where two metals' barriers were calculated to differ by 0.65 eV or more, the measured difference was typically a third of that, so a ranking of metals is the calculation's, and may not hold in real contacts. The 25 electron barriers that were calculated at 0.6 eV or less, with 1.5 eV or more for holes, were 0.5 eV too low on average. About a fifth of the library was added after this comparison: most of its magnets, ordered alloys and semimetals, every crystal of over 24 atoms, and those with Pr, Nd or a noble gas. Eleven electron barriers with those metals, seven of them Cr's, were then 0.77 eV off, or 0.43 without Cr on BN, which was 2.2 eV too low. Three more were stopped unfinished.", "properties": {"electron barrier": {"bar": "missed, with an error in a change of substrate of 0.63 eV, against a bar of 0.40 and 1.31 for predicting no change", "least_change_taken_as_resolved": "0.65 eV"}, "hole barrier": {"bar": "missed, with an error in a change of substrate of 0.80 eV, against a bar of 0.40 and 1.71 for predicting no change", "least_change_taken_as_resolved": "0.8 eV"}}, "failed": {"a barrier's change between two metals on one substrate": "an error of 0.44 eV, against a bar of 0.40 and 0.38 for predicting no change", "work of separation": "an error in a change of 1.04 J/m², against a bar of 0.45 and 0.54 for predicting no change"}}, "warnings": ["Nothing tests whether the two crystals would react, or whether this interface could be grown. Other faces, endings or oxygen contents can give very different values."], "caution": "Some of these results are doubtful; see the notes after them.", "substrate": {"formula": "CaCrO4", "space_group": "I4_1/amd", "lattice_lengths_A": [7.217, 7.217, 6.256], "face": "(101)", "cells_in_the_ending": 1, "outer_planes_before_relaxing": "O, CrO at 1.7 Å, O₂ at 2.4 Å, Ca at 2.8 Å", "hse06_gap_eV": 3.56, "spin_orbit_coupling_included": false, "bare_ionisation_energy_eV": 9.73, "bare_electron_affinity_eV": 6.17}, "film": {"formula": "Co2FeAl", "space_group": "Fm-3m", "lattice_lengths_A": [5.644, 5.644, 5.644], "face": "(110)", "cells_in_the_ending": 1, "outer_planes_before_relaxing": "Co₂FeAl, Co₂FeAl at 2.0 Å", "bare_work_function_eV": 4.84}, "fit": "3 cells of Co₂FeAl(110) on 2 of CaCrO₄(101), with [1-1-2] along [010], in 68.9 Å² and 168 atoms; the film is strained by +4.4% and −2.3% in the plane and −1.2% along its normal", "values": {"electron_barrier_eV": 0.26, "hole_barrier_eV": 3.3, "work_of_separation_J_per_m2": 2.02, "shortest_distance_across_A": 1.82, "interface_dipole_eV": -1.58}, "standard_errors": {"electron_barrier_eV": 0.2, "hole_barrier_eV": 0.2}, "definitions": {"electron_barrier_eV": "The substrate's conduction edge less the Fermi level.", "hole_barrier_eV": "The Fermi level less the substrate's valence edge.", "work_of_separation_J_per_m2": "The energy to part the interface into two relaxed slabs, with the film still strained.", "shortest_distance_across_A": "The shortest distance between an atom of the substrate and one of the film.", "interface_dipole_eV": "How far joining raises the film's levels against the substrate's, from where a common vacuum level puts them.", "standard_errors": "Rough allowances for tied endings, a field in a slab or charge in r²SCAN's bands. They aren't statistical, and leave out the method's own error."}, "search": ["the learned potential PET-MAD, with D3's dispersion, relaxed 32 placings of 2 pairs of endings, and has a work of separation of 1.75 J/m² for this one", "CaCrO₄ ends, before relaxing and in one cell of its face, in O, CrO at 1.7 Å, O₂ at 2.4 Å, Ca at 2.8 Å", "Co₂FeAl ends, before relaxing and in one cell of its face, in Co₂FeAl, Co₂FeAl at 2.0 Å", "the potential has no spin, and was given Ni in place of Co and Cr in place of Fe", "in the search, ferromagnetic Co₂FeAl kept its bulk's structure throughout"], "other_endings": ["in the same DFT with CaCrO₄ ending in Ca, O₂ at 0.4 Å, O at 0.7 Å, CrO at 1.1 Å, which ranks 0.79 J/m² behind: electron barrier 0.32 eV, hole barrier 3.24 eV, dipole +1.28 eV and work of separation 1.17 J/m²"], "bonding": "shortest distance across 1.82 Å (Al–O, the film's atom first); contacts within 1.17 times their covalent radii and 0.7 Å of both atoms' shortest: Al–O 5.8 per nm² at 1.82–1.90 Å, Co–O 8.7 per nm² at 1.88–2.03 Å, Fe–O 2.9 per nm² at 2.03–2.07 Å, Co–Cr 2.9 per nm² at 2.29–2.62 Å, Fe–Cr 2.9 per nm² at 2.31–2.72 Å", "structure": {"cell_A": [[-4.351, 5.758, 0.0], [-7.62, -5.758, 0.0], [0.0, 0.0, 44.8]], "symbols": "O Cr O O O Ca Ca O O O O Cr Cr O O O O Ca Ca O O O O Cr Cr O O O O Ca Ca O O O O Cr Cr O O O O Ca Ca O O O Cr O O Cr O O O Ca Ca O O O O Cr Cr O O O O Ca Ca O O O O Cr Cr O O O O Ca Ca O O O O Cr Cr O O O O Ca Ca O O O Cr O Co Co Fe Al Co Co Fe Al Co Co Fe Al Co Co Fe Al Co Co Fe Al Co Co Fe Al Co Co Fe Al Co Co Fe Al Co Co Fe Al Co Co Fe Al Co Co Fe Al Co Co Fe Al Co Co Fe Al Co Co Fe Al Co Co Fe Al Co Co Fe Al Co Co Fe Al Co Co Fe Al", "substrate_atoms": 96, "positions_from_the_learned_potential_A": [[-7.11, -0.85, 6.98], [-6.84, -0.64, 8.51], [-5.55, 0.34, 8.7], [-2.21, -0.0, 9.28], [-4.95, 3.63, 9.28], [-3.93, 1.55, 9.69], [-8.36, -1.79, 10.91], [-10.14, -0.25, 11.31], [-7.36, -3.93, 11.31], [-2.69, 2.49, 11.57], [-6.76, -0.59, 11.99], [-5.45, 0.4, 12.05], [-2.46, 2.67, 13.2], [-8.77, -2.11, 13.31], [-5.17, 0.62, 13.64], [-3.76, 3.33, 13.97], [-2.18, 1.24, 13.97], [-7.07, -0.82, 14.38], [-4.07, 1.44, 15.57], [-7.39, -2.7, 15.99], [-8.96, -0.61, 15.99], [-5.97, 0.01, 16.31], [-2.4, 2.71, 16.65], [-8.7, -2.05, 16.75], [-5.71, 0.21, 17.93], [-4.39, 1.2, 18.02], [-8.44, -1.85, 18.37], [-1.04, 0.86, 18.69], [-3.81, 4.52, 18.69], [-2.72, 2.47, 19.11], [-7.34, -1.03, 20.29], [-3.03, 0.59, 20.71], [-4.61, 2.68, 20.71], [-9.24, -2.46, 21.04], [-5.65, 0.25, 21.35], [-4.35, 1.24, 21.45], [-9.0, -2.2, 22.62], [-7.77, -1.12, 22.69], [-4.15, 1.39, 23.1], [-10.35, -1.65, 23.41], [-8.64, -3.6, 23.39], [-5.99, -0.07, 23.71], [-2.92, 2.2, 24.85], [-4.68, 3.34, 25.88], [-1.74, 0.16, 25.2], [-9.32, -2.23, 26.45], [-7.75, -1.37, 26.12], [-5.92, 0.21, 26.84], [-1.13, -0.85, 6.98], [-0.85, -0.64, 8.51], [-7.18, -5.42, 8.7], [-8.19, -0.0, 9.28], [-6.58, -2.12, 9.28], [-9.92, 1.55, 9.69], [-2.37, -1.79, 10.91], [-4.15, -0.25, 11.31], [-5.73, 1.83, 11.31], [-4.33, -3.27, 11.57], [-5.12, 5.17, 11.99], [-11.44, 0.4, 12.05], [-4.09, -3.09, 13.2], [-2.79, -2.11, 13.31], [-11.16, 0.62, 13.64], [-5.39, -2.43, 13.97], [-8.16, 1.24, 13.97], [-5.43, 4.94, 14.38], [-10.06, 1.44, 15.57], [-5.75, 3.06, 15.99], [-2.98, -0.61, 15.99], [-7.61, -5.75, 16.31], [-4.03, -3.05, 16.65], [-7.07, 3.71, 16.75], [-11.7, 0.21, 17.93], [-10.38, 1.2, 18.02], [-6.81, 3.9, 18.37], [-7.03, 0.86, 18.69], [-5.45, -1.23, 18.69], [-8.7, 2.47, 19.11], [-5.71, 4.73, 20.29], [-9.02, 0.59, 20.71], [-6.25, -3.08, 20.71], [-3.25, -2.46, 21.04], [-7.28, -5.5, 21.36], [-10.32, 1.24, 21.45], [-7.32, 3.45, 22.64], [-5.97, 4.36, 22.75], [-10.09, 1.4, 23.09], [-4.24, -1.6, 23.42], [-7.14, 2.0, 23.44], [-7.62, -5.72, 23.69], [-4.67, -3.43, 24.95], [-6.6, -1.98, 25.06], [-8.33, 0.25, 25.98], [-3.18, -2.17, 26.34], [-5.98, 4.46, 26.07], [-10.94, 0.16, 26.85], [-6.66, 3.02, 37.82], [-6.47, 0.14, 37.82], [-8.56, 1.58, 37.82], [-8.38, -1.3, 37.82], [-8.47, 0.14, 35.85], [-4.3, -2.74, 35.85], [-6.38, -1.3, 35.85], [-6.56, 1.58, 35.85], [-6.66, 3.02, 33.88], [-6.47, 0.14, 33.88], [-8.56, 1.58, 33.88], [-8.38, -1.3, 33.88], [-8.47, 0.14, 31.91], [-4.3, -2.74, 31.91], [-6.38, -1.3, 31.91], [-6.56, 1.58, 31.91], [-6.66, 3.02, 29.93], [-6.47, 0.14, 29.93], [-8.56, 1.58, 29.93], [-8.38, -1.3, 29.93], [-8.47, 0.14, 27.96], [-4.3, -2.74, 27.96], [-6.38, -1.3, 27.96], [-6.56, 1.58, 27.96], [-6.29, -2.74, 37.82], [-10.47, 0.14, 37.82], [-8.2, -4.17, 37.82], [-4.75, 4.46, 37.82], [-0.49, 0.14, 35.85], [-8.29, -2.74, 35.85], [-10.38, -1.3, 35.85], [-6.2, -4.17, 35.85], [-6.29, -2.74, 33.88], [-10.47, 0.14, 33.88], [-8.2, -4.17, 33.88], [-4.75, 4.46, 33.88], [-0.49, 0.14, 31.91], [-8.29, -2.74, 31.91], [-10.38, -1.3, 31.91], [-6.2, -4.17, 31.91], [-6.29, -2.74, 29.93], [-10.47, 0.14, 29.93], [-8.2, -4.17, 29.93], [-4.75, 4.46, 29.93], [-0.49, 0.14, 27.96], [-8.29, -2.74, 27.96], [-10.38, -1.3, 27.96], [-6.2, -4.17, 27.96], [-2.66, 3.02, 37.82], [-2.48, 0.14, 37.82], [-4.57, 1.58, 37.82], [-4.39, -1.3, 37.82], [-4.48, 0.14, 35.85], [-4.66, 3.02, 35.85], [-2.39, -1.3, 35.85], [-2.57, 1.58, 35.85], [-2.66, 3.02, 33.88], [-2.48, 0.14, 33.88], [-4.57, 1.58, 33.88], [-4.39, -1.3, 33.88], [-4.48, 0.14, 31.91], [-4.66, 3.02, 31.91], [-2.39, -1.3, 31.91], [-2.57, 1.58, 31.91], [-2.66, 3.02, 29.93], [-2.48, 0.14, 29.93], [-4.57, 1.58, 29.93], [-4.39, -1.3, 29.93], [-4.48, 0.14, 27.96], [-4.66, 3.02, 27.96], [-2.39, -1.3, 27.96], [-2.57, 1.58, 27.96]], "relaxed_positions_A": [[-7.11, -0.85, 6.98], [-6.84, -0.64, 8.51], [-5.55, 0.34, 8.7], [-2.21, -0.0, 9.28], [-4.95, 3.63, 9.28], [-3.93, 1.55, 9.69], [-8.36, -1.79, 10.91], [-10.14, -0.25, 11.31], [-7.36, -3.93, 11.31], [-2.69, 2.49, 11.57], [-6.76, -0.59, 11.99], [-5.45, 0.4, 12.05], [-2.46, 2.67, 13.2], [-8.77, -2.11, 13.31], [-5.17, 0.62, 13.64], [-3.76, 3.33, 13.97], [-2.18, 1.24, 13.97], [-7.07, -0.82, 14.38], [-4.07, 1.44, 15.57], [-7.39, -2.7, 15.99], [-8.96, -0.61, 15.99], [-5.97, 0.01, 16.31], [-2.4, 2.71, 16.65], [-8.7, -2.05, 16.75], [-5.71, 0.21, 17.93], [-4.39, 1.2, 18.02], [-8.44, -1.85, 18.37], [-1.04, 0.86, 18.69], [-3.81, 4.52, 18.69], [-2.72, 2.47, 19.11], [-7.34, -1.03, 20.29], [-3.03, 0.59, 20.71], [-4.61, 2.68, 20.71], [-9.24, -2.46, 21.04], [-5.65, 0.22, 21.33], [-4.36, 1.23, 21.44], [-8.99, -2.2, 22.63], [-7.72, -1.16, 22.75], [-4.17, 1.39, 23.08], [-10.32, -1.62, 23.43], [-8.65, -3.61, 23.43], [-5.92, -0.05, 23.84], [-3.0, 2.19, 24.81], [-4.43, 3.79, 25.79], [-1.9, 0.18, 25.14], [-9.24, -2.51, 26.44], [-7.8, -1.49, 25.79], [-5.38, 0.72, 26.46], [-1.13, -0.85, 6.98], [-0.85, -0.64, 8.51], [-7.18, -5.42, 8.7], [-8.19, -0.0, 9.28], [-6.58, -2.12, 9.28], [-9.92, 1.55, 9.69], [-2.37, -1.79, 10.91], [-4.15, -0.25, 11.31], [-5.73, 1.83, 11.31], [-4.33, -3.27, 11.57], [-5.12, 5.17, 11.99], [-11.44, 0.4, 12.05], [-4.09, -3.09, 13.2], [-2.79, -2.11, 13.31], [-11.16, 0.62, 13.64], [-5.39, -2.43, 13.97], [-8.16, 1.24, 13.97], [-5.43, 4.94, 14.38], [-10.06, 1.44, 15.57], [-5.75, 3.06, 15.99], [-2.98, -0.61, 15.99], [-7.61, -5.75, 16.31], [-4.03, -3.05, 16.65], [-7.07, 3.71, 16.75], [-11.7, 0.21, 17.93], [-10.38, 1.2, 18.02], [-6.81, 3.9, 18.37], [-7.03, 0.86, 18.69], [-5.45, -1.23, 18.69], [-8.7, 2.47, 19.11], [-5.71, 4.73, 20.29], [-9.02, 0.59, 20.71], [-6.25, -3.08, 20.71], [-3.25, -2.46, 21.04], [-7.31, -5.51, 21.33], [-10.34, 1.23, 21.44], [-7.28, 3.43, 22.63], [-5.92, 4.33, 22.75], [-10.13, 1.37, 23.08], [-4.17, -1.62, 23.46], [-7.1, 1.95, 23.35], [-7.63, -5.72, 23.71], [-4.63, -3.59, 24.85], [-6.3, -2.0, 25.19], [-7.97, 0.22, 25.68], [-2.85, -2.72, 26.18], [-6.04, 4.42, 25.88], [-10.56, 0.81, 26.62], [-6.35, 3.54, 37.68], [-6.17, 0.66, 37.68], [-8.26, 2.1, 37.68], [-8.08, -0.78, 37.68], [-8.17, 0.66, 35.71], [-4.0, -2.22, 35.71], [-6.08, -0.78, 35.71], [-6.26, 2.1, 35.71], [-6.35, 3.54, 33.73], [-6.17, 0.66, 33.73], [-8.26, 2.1, 33.73], [-8.08, -0.78, 33.73], [-8.18, 0.67, 31.74], [-3.98, -2.24, 31.73], [-6.07, -0.77, 31.73], [-6.26, 2.08, 31.74], [-6.34, 3.46, 29.7], [-6.15, 0.68, 29.67], [-8.26, 2.07, 29.68], [-8.08, -0.73, 29.79], [-8.24, 0.59, 27.66], [-3.97, -2.21, 27.74], [-6.02, -0.79, 27.72], [-6.26, 1.99, 27.44], [-5.99, -2.22, 37.68], [-10.16, 0.66, 37.68], [-7.9, -3.65, 37.68], [-4.45, 4.98, 37.68], [-0.18, 0.66, 35.71], [-7.99, -2.22, 35.71], [-10.07, -0.78, 35.71], [-5.9, -3.65, 35.71], [-5.99, -2.22, 33.73], [-10.16, 0.66, 33.73], [-7.9, -3.65, 33.73], [-4.45, 4.98, 33.73], [-0.2, 0.66, 31.77], [-7.97, -2.21, 31.75], [-10.07, -0.77, 31.77], [-5.9, -3.65, 31.74], [-5.99, -2.19, 29.74], [-10.17, 0.65, 29.76], [-7.88, -3.67, 29.82], [-4.44, 4.96, 29.81], [-0.18, 0.64, 27.85], [-7.96, -2.2, 27.97], [-10.14, -0.8, 27.78], [-5.95, -3.59, 27.79], [-2.36, 3.54, 37.68], [-2.18, 0.66, 37.68], [-4.27, 2.1, 37.68], [-4.09, -0.78, 37.68], [-4.18, 0.66, 35.71], [-4.36, 3.54, 35.71], [-2.09, -0.78, 35.71], [-2.27, 2.1, 35.71], [-2.36, 3.54, 33.73], [-2.18, 0.66, 33.73], [-4.27, 2.1, 33.73], [-4.09, -0.78, 33.73], [-4.18, 0.67, 31.74], [-4.36, 3.53, 31.76], [-2.09, -0.8, 31.76], [-2.27, 2.13, 31.79], [-2.37, 3.57, 29.78], [-2.17, 0.7, 29.84], [-4.27, 2.11, 29.74], [-4.09, -0.79, 29.78], [-4.05, 0.62, 27.78], [-4.41, 3.6, 27.77], [-2.08, -0.69, 28.06], [-2.24, 2.14, 27.86]], "largest_force_eV_per_A": 0.079}, "notes_on_the_results": {"known_limit": "The crystals have begun to react or mix, which the values include, where atoms have lost at least half of their shortest bonds to their own crystal and are bonded to the other: 2 O of CaCrO₄ (from Cr to Al). Against measurements of liquid metals on crystals with a gap, this method's works of separation did worse than predicting no change. They are those of ideal, clean faces, and can be many times the measured ones, above all on diamond, SiC and nitrides. Where a line on other endings gives only their values, their warnings weren't printed. Such an ending may have a field, charge in its bands, next to no gap or rearranged atoms, as about half of those in a test of junctions did. Our DFT code often warns that a k-mesh, which is shifted off Γ, lacks the crystal's symmetry. For 107 bulk crystals with that warning, the HSE06 gaps were within 0.1 eV of VASP's. Its effect on the slabs is untested.", "warnings": ["The Fermi level has reached r²SCAN's own conduction band, whose carriers hold it back, so the barriers are less sure. The edges are read just behind the relaxed atoms.", "The interface has rearranged, moving an atom of O in CaCrO₄ by 3.5 Å. The work includes that, and another search could end elsewhere."]}, "run_times": ["structure search with the learned potential PET-MAD and D3 (168 atoms): 660 s on 16 vCPUs (AMD EPYC).", "r²SCAN+rVV10 potentials and edges of a bulk crystal in our DFT code (12 atoms): 6 s on 16 vCPUs (Intel Xeon).", "HSE06 band edges of a bulk crystal in our DFT code (12 atoms): 11 s on 16 vCPUs (Intel Xeon).", "r²SCAN+rVV10 relaxation of a slab in our DFT code, 9 runs (72 to 168 atoms): 43 to 4,618 s each on 16 vCPUs (AMD EPYC, Intel Xeon).", "r²SCAN+rVV10 single point of a slab in our DFT code, 2 runs (168 atoms): 2,305 to 2,383 s each on 60 vCPUs (AMD EPYC).", "r²SCAN+rVV10 single point of a slab in our DFT code, 3 runs (72 to 96 atoms): 114 to 178 s each on 16 vCPUs (AMD EPYC, Intel Xeon)."]}